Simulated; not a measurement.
{"series": "Single impacts of an atom at 5 eV on bare Si(100), with buckled dimers (p(2×2)), after adding 13.5 F per nm², along the normal, aimed at a point 0.1 Å from the highest Si atom", "what_changes": "the projectile", "about": "These values are gathered from the members' own records, and the series may have further members that aren't given here. A pair of members is compared in the methods that have both. The methods disagree on it if two put it in opposite orders, each by more than any stated margin, and it's otherwise too close to tell if one is within that margin. Signs are counted likewise. A percentage is null where the mean size is within the margin. Agreement between methods doesn't show that they're right.", "quantities": [{"quantity": "the share of its energy that the projectile takes away, in %", "methods_and_checks": ["Each value is from one trajectory of a neutral atom into a slab at rest, by Born–Oppenheimer dynamics in VASP in the functional that is named. It hasn't been checked against measurements. The periodic cells are small, which can change what leaves and the damage. Such cells were tested against much larger ones with Ar, on a learned potential. Where either cell lost an atom off its top, both lost as many in about 70%. The counts of broken bonds differed by 28% of their mean. Bonds are judged by distance."], "members": [{"member": "H", "note": "In r²SCAN: The H is reflected, and keeps 4.46 eV (89.2% of its energy). Nothing else leaves within 85 fs. No bond is left broken or new.", "r²SCAN": 89.2}, {"member": "F", "note": "In r²SCAN: The F stays, and once relaxed lies 1.0 Å above the host's top, bonded to 1 Si (1.62 Å). Nothing leaves within 260 fs. Once relaxed, the slab's remaining atoms are within 0.9 Å of their places, and no bond between them is broken or new. Its own record lists a doubt.", "r²SCAN": 0.0}, {"member": "Cl", "note": "In r²SCAN: The Cl stays, and once relaxed lies 1.5 Å above the host's top, bonded to 1 Si (2.04 Å). Nothing leaves within 254 fs. Once relaxed, atoms of the slab that have moved by over 1 Å: none. The furthest move is 0.82 Å. Bonds between its remaining atoms that are broken: 1 Si–Si. New ones: none.", "r²SCAN": 0.0}]}, {"quantity": "the projectile's greatest depth beneath the host's highest atom, in Å", "methods_and_checks": ["Each value is from one trajectory of a neutral atom into a slab at rest, by Born–Oppenheimer dynamics in VASP in the functional that is named. It hasn't been checked against measurements."], "members": [{"member": "H", "r²SCAN": -1.1}, {"member": "F", "note": "Its own record lists a doubt.", "r²SCAN": -0.51}, {"member": "Cl", "r²SCAN": -1.39}]}, {"quantity": "the greatest kinetic energy of any of the slab's atoms, in eV", "methods_and_checks": ["Each value is from one trajectory of a neutral atom into a slab at rest, by Born–Oppenheimer dynamics in VASP in the functional that is named. It hasn't been checked against measurements."], "members": [{"member": "H", "r²SCAN": 0.24}, {"member": "F", "note": "Its own record lists a doubt.", "r²SCAN": 2.06}, {"member": "Cl", "r²SCAN": 1.66}]}, {"quantity": "the potential energy at the step with the greatest force on the projectile, in eV", "methods_and_checks": ["Single points in VASP on structures from one r²SCAN trajectory for each member, counted from the slab at rest and the projectile far away. All the methods share those structures, and what an impact leaves is partly chance, so their agreement doesn't make a jump between members a trend. No such energy has been checked against a measurement."], "members": [{"member": "H", "r²SCAN": 4.17, "r²SCAN+rVV10": 4.14, "PBEsol": 3.97, "RPBE": 4.3}, {"member": "F", "note": "Its own record lists a doubt.", "r²SCAN": 0.5, "r²SCAN+rVV10": 0.42, "PBEsol": 0.12, "RPBE": 1.08}, {"member": "Cl", "r²SCAN": 1.49, "r²SCAN+rVV10": 1.35, "PBEsol": 1.03, "RPBE": 1.9, "HSE06": 1.74}], "agreement": {"margin": 0.2, "all methods": {"on_each_member's_sign": {"agree": 2, "disagree": 0, "too_close_to_tell": 1}, "on_each_pair's_order": {"agree": 3, "disagree": 0}}, "r²SCAN+rVV10 against r²SCAN": {"on_each_member's_sign": {"agree": 3, "disagree": 0}, "on_each_pair's_order": {"agree": 3, "disagree": 0}, "mean_difference": -0.0833, "mean_absolute_difference_as_percent_of_the_mean_size": 4.1, "mean_absolute_difference_in_changes_between_members_as_percent_of_their_mean_size": 3.0}, "PBEsol against r²SCAN": {"on_each_member's_sign": {"agree": 2, "disagree": 0, "too_close_to_tell": 1}, "on_each_pair's_order": {"agree": 3, "disagree": 0}, "mean_difference": -0.347, "mean_absolute_difference_as_percent_of_the_mean_size": 16.9, "mean_absolute_difference_in_changes_between_members_as_percent_of_their_mean_size": 7.1}, "RPBE against r²SCAN": {"on_each_member's_sign": {"agree": 3, "disagree": 0}, "on_each_pair's_order": {"agree": 3, "disagree": 0}, "mean_difference": 0.373, "mean_absolute_difference_as_percent_of_the_mean_size": 18.2, "mean_absolute_difference_in_changes_between_members_as_percent_of_their_mean_size": 12.3}}}, {"quantity": "the lasting energy of the relaxed slab and of all that left it, in eV", "methods_and_checks": ["Single points in VASP on structures from one r²SCAN trajectory for each member, counted from the slab at rest and the projectile far away. All the methods share those structures, and what an impact leaves is partly chance, so their agreement doesn't make a jump between members a trend. No such energy has been checked against a measurement. The periodic cells are small, which can change what leaves and the damage. Such cells were tested against much larger ones with Ar, on a learned potential. Where either cell lost an atom off its top, both lost as many in about 70%. The counts of broken bonds differed by 28% of their mean. Bonds are judged by distance."], "members": [{"member": "H", "note": "No bond is left broken or new."}, {"member": "F", "note": "One k-point couples the damage to its periodic images, so each method's value includes +0.00 eV, by which a shifted 2×2 mesh changes r²SCAN's on the same structures. Its own record lists a doubt.", "r²SCAN": -3.61, "r²SCAN+rVV10": -3.68, "PBEsol": -3.96, "RPBE": -3.19}, {"member": "Cl", "note": "One k-point couples the damage to its periodic images, so each method's value includes +0.00 eV, by which a shifted 2×2 mesh changes r²SCAN's on the same structures.", "r²SCAN": -2.24, "r²SCAN+rVV10": -2.38, "PBEsol": -2.34, "RPBE": -1.79}], "agreement": {"margin": 0.3, "all methods": {"on_each_member's_sign": {"agree": 2, "disagree": 0}, "on_each_pair's_order": {"agree": 1, "disagree": 0}}, "r²SCAN+rVV10 against r²SCAN": {"on_each_member's_sign": {"agree": 2, "disagree": 0}, "on_each_pair's_order": {"agree": 1, "disagree": 0}, "mean_difference": -0.105, "mean_absolute_difference_as_percent_of_the_mean_size": 3.6, "mean_absolute_difference_in_changes_between_members_as_percent_of_their_mean_size": 5.1}, "PBEsol against r²SCAN": {"on_each_member's_sign": {"agree": 2, "disagree": 0}, "on_each_pair's_order": {"agree": 1, "disagree": 0}, "mean_difference": -0.225, "mean_absolute_difference_as_percent_of_the_mean_size": 7.7, "mean_absolute_difference_in_changes_between_members_as_percent_of_their_mean_size": 18.2}, "RPBE against r²SCAN": {"on_each_member's_sign": {"agree": 2, "disagree": 0}, "on_each_pair's_order": {"agree": 1, "disagree": 0}, "mean_difference": 0.435, "mean_absolute_difference_as_percent_of_the_mean_size": 14.9, "mean_absolute_difference_in_changes_between_members_as_percent_of_their_mean_size": 2.2}}}]}